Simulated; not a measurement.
{"formula": "MgPTe3", "space_group": "C2/m", "property": "phonon spectrum", "method": {"name": "harmonic phonons by finite displacements in r²SCAN+rVV10", "program": "The DFT code for the forces and phonopy 4.13 for the dynamical matrices, with our own scripts for the force constants, their interpolation and the sums", "known_error": "In our tests of r²SCAN on insulators without moments, the highest optical frequency at Γ, without any longitudinal shift, was typically 1.3% from the measured one (91 crystals) and the entropy at 298 K 1.2% (62), with nine in ten within about 6 and 4%, but one soft polar mode was 30% too low. Those tests had phonopy's usual interpolation, and not this one, which hasn't been tested against measurement. It's least sure for the softest sound waves, which it can make too stiff or too soft, and so for the displacements, above all in layers, chains or molecules."}, "notes": ["The force constants are from frozen waves at 6 distinct wavevectors, on a superlattice that is at least 13 Å across. 2 further waves were calculated apart, and the interpolation doesn't use them.", "The LO–TO splitting is from Born charges and ε∞ found by perturbation theory with r²SCAN.", "The sums over the modes are given whether or not the crystal survives to each temperature, and leave out anharmonicity and thermal expansion.", "An instability between the calculated wavevectors could be missed, as could a weak one to a uniform strain.", "The Debye temperature is that of a Debye spectrum with the same mean frequency, and can lie far from the usual one, which rests on the sound waves.", "Wavevectors q are in the reciprocal axes of the conventional cell. After ≡ comes the shortest equivalent one.", "The values leave out spin–orbit coupling.", "The remaining notes are on the crystal's structure and ground state.", "Without spin–orbit coupling, a narrow gap in r²SCAN+rVV10 of a compound of Sb, Te, Hg or Tl can be too wide as well as too narrow."], "caution": "Some of these results are doubtful; see the notes after them.", "values": {"has_imaginary_modes": null, "highest_frequency_cm-1": 417, "optical_frequencies_at_gamma_cm-1": [10, 61, 62, 70, 80, 81, 85, 87, 94, 96, 97, 107, 111, 112, 149, 194, 195, 202, 204, 204, 217, 284, 358, 359, 380, 381, 416], "frequencies_at_zone_boundary_cm-1": {"q = (0, 0, 1/2)": [11, 18, 19, 37, 61, 61, 71, 78, 80, 86, 86, 95, 97, 97, 103, 111, 112, 149, 193, 195, 203, 203, 204, 218, 289, 358, 359, 380, 380, 416], "q = (1, 0, 1/2) ≡ (0, 1, 1/2)": [35, 40, 53, 58, 58, 59, 66, 67, 85, 85, 87, 92, 94, 98, 106, 107, 108, 148, 189, 193, 200, 216, 216, 220, 254, 368, 373, 385, 390, 416], "q = (1, 0, 0) ≡ (0, 1, 0)": [37, 39, 54, 54, 57, 59, 63, 70, 83, 89, 89, 92, 96, 101, 103, 106, 107, 147, 188, 194, 200, 216, 220, 224, 253, 372, 377, 378, 388, 417], "q = (1/2, 1/2, 1/2)": [37, 38, 54, 56, 57, 57, 64, 69, 83, 86, 89, 93, 94, 99, 105, 107, 107, 148, 189, 193, 202, 216, 217, 220, 255, 370, 377, 382, 386, 417], "q = (1/2, 1/2, 0)": [39, 39, 54, 54, 57, 61, 64, 70, 83, 86, 89, 93, 95, 98, 105, 107, 109, 147, 189, 192, 201, 216, 219, 222, 253, 370, 373, 380, 392, 416]}, "dispersion_cm-1": {"(ζ, 0, 0)": {"ζ = 0": [0, 0, 0, 10, 61, 62, 70, 80, 81, 85, 87, 94, 96, 97, 107, 111, 112, 149, 195, 202, 204, 204, 215, 219, 284, 359, 362, 380, 381, 416], "ζ = 1/2*": [36, 40, 50, 58, 59, 62, 63, 71, 78, 87, 87, 91, 98, 98, 106, 108, 109, 146, 185, 198, 201, 215, 216, 221, 257, 370, 372, 382, 389, 416], "ζ = 1": [37, 39, 54, 54, 57, 59, 63, 70, 83, 89, 89, 92, 96, 101, 103, 106, 107, 147, 188, 194, 200, 216, 220, 224, 253, 372, 377, 378, 388, 417]}, "(0, ζ, 0)": {"ζ = 0": [0, 0, 0, 10, 61, 62, 70, 80, 81, 85, 87, 94, 96, 97, 107, 111, 112, 149, 194, 202, 204, 204, 217, 219, 284, 358, 363, 380, 381, 416], "ζ = 1/2*": [18, 25, 34, 46, 59, 62, 71, 75, 83, 86, 90, 92, 95, 100, 104, 107, 110, 148, 190, 199, 200, 210, 222, 223, 267, 367, 367, 380, 384, 417], "ζ = 1": [37, 39, 54, 54, 57, 59, 63, 70, 83, 89, 89, 92, 96, 101, 103, 106, 107, 147, 188, 194, 200, 216, 220, 224, 253, 372, 377, 378, 388, 417]}, "(0, 0, ζ)": {"ζ = 0": [0, 0, 0, 10, 61, 62, 70, 80, 81, 85, 87, 94, 96, 97, 107, 111, 112, 149, 194, 195, 202, 204, 204, 218, 290, 358, 359, 380, 381, 416], "ζ = 1/4*": [10, 13, 13, 26, 61, 61, 71, 79, 80, 86, 86, 96, 96, 97, 106, 112, 112, 149, 193, 195, 202, 204, 204, 218, 289, 358, 358, 380, 381, 416], "ζ = 1/2": [11, 18, 19, 37, 61, 61, 71, 78, 80, 86, 86, 95, 97, 97, 103, 111, 112, 149, 193, 195, 203, 203, 204, 218, 289, 358, 359, 380, 380, 416]}}, "density_of_states": {"bin_width_cm-1": 25, "percent_of_modes": [2, 8, 16, 20, 11, 3, 0, 7, 13, 0, 3, 0, 0, 0, 6, 7, 3]}, "mean_frequency_cm-1": 162, "mean_frequency_by_element_cm-1": {"Mg": 197, "P": 331, "Te": 93}, "debye_temperature_of_the_mean_frequency_K": 310, "widest_gap_cm-1": 68, "branch_groups": [{"branches": 17, "range_cm-1": [0, 112], "kinetic_energy_percent": {"Te": 93}}, {"branches": 1, "range_cm-1": [146, 149], "kinetic_energy_percent": {"Te": 99}}, {"branches": 6, "range_cm-1": [183, 226], "kinetic_energy_percent": {"Mg": 85, "Te": 11}}, {"branches": 1, "range_cm-1": [253, 290], "kinetic_energy_percent": {"P": 52, "Mg": 29, "Te": 19}}, {"branches": 4, "range_cm-1": [358, 392], "kinetic_energy_percent": {"P": 88}}, {"branches": 1, "range_cm-1": [416, 417], "kinetic_energy_percent": {"P": 98}}], "zero_point_energy_meV_per_atom": 30.1, "vibrational_free_energy_meV_per_atom": {"50 K": 29, "100 K": 23, "200 K": -2, "298 K": -37, "600 K": -188, "1000 K": -446}, "vibrational_entropy_J_per_K_mol_atoms": {"50 K": 7.1, "100 K": 16.5, "200 K": 29.9, "298 K": 38.8, "600 K": 55.6, "1000 K": 68.2}, "isochoric_heat_capacity_J_per_K_mol_atoms": {"50 K": 10.3, "100 K": 16.6, "200 K": 21.6, "298 K": 23.2, "600 K": 24.5, "1000 K": 24.8}, "isochoric_specific_heat_at_298_K_J_per_g_K": 0.265, "mean_on_site_force_constant_N_per_m": {"Mg": 59, "P": 220, "Te": 93}, "rms_displacement_along_one_axis_at_298_K_Å": null, "rms_displacement_along_one_axis_at_0_K_Å": null, "rms_displacement_by_axis_at_298_K_Å": null}, "structure": {"cell": {"a": 6.957, "b": 12.052, "c": 7.622, "beta": 107.27}, "sites": [["Mg", "4g", 0, 0.1668, 0], ["P", "4i", 0.4499, 0, 0.8452], ["Te", "4i", 0.2465, 0, 0.2532], ["Te", "8j", 0.2501, 0.3322, 0.2536]], "relaxed_in": "r²SCAN+rVV10", "starting_structure": "a guess, made by putting other elements into another crystal's structure, and relaxing or resizing it with learned potentials"}, "ground_state": {"method": "r²SCAN+rVV10", "program": "dft", "energy_above_hull_meV_per_atom": 52, "magnetic_order": "none"}, "notes_on_the_results": {"notes": ["For the interpolation, each force constant, apart from the dipoles' part, which is summed by Ewald's method, is shared among its pair's periodic images, with weights that fall as the seventh power of their distance, and the shares are then adjusted to meet Born and Huang's conditions of rotational invariance and zero stress. That leaves the modes at the superlattice's own wavevectors as they were calculated.", "Calculated apart, the lowest mode is 12 cm⁻¹ at q = (0, 1/3, 0), where the interpolation gives 11, and 13 cm⁻¹ at q = (1/8, 1/8, −1/4), where the interpolation gives 11.", "The optical frequencies at Γ are without the shift of the longitudinal modes, which takes none above the highest.", "The zone's boundary is listed only where a wave doubles the cell. The softest mode there has 93% of its kinetic energy on Te. Mg moves furthest.", "A mode at Γ or on the zone's boundary is too soft, beside the calculation's noise, to be sure of its frequency or that it's real, so the displacements are unsettled and may be far off, and the sums at 50 to 200 K are less sure than the rest.", "The dispersion's lines are in the reciprocal axes of the conventional cell, and run from Γ up to the wave that doubles the primitive cell. A point with * is interpolated, which is least sure for the lowest branches, and can make a real mode imaginary, or an imaginary one real. At ζ = 0 the longitudinal modes have their shift for that direction."]}, "run_times": {"this_property": ["r²SCAN+rVV10 single point, 103 runs: from 12 s (10 atoms, 128 k-points) to 2.1 min (80 atoms, 12 k-points) on 16 vCPUs (AMD EPYC), summing to 65 min.", "r²SCAN+rVV10 single point (10 atoms, 120 k-points): 22 s on 4 vCPUs (AMD EPYC).", "r²SCAN DFPT permittivity and Born charges with their ground state (10 atoms, 100 k-points, 180-point k-mesh for the density and further k-points of its own for the field's response): 96 s on 16 vCPUs (AMD EPYC).", "phonopy, phonon spectrum and thermal properties from given force constants (10 atoms): 3 s on 4 vCPUs (AMD EPYC).", "phonopy, phonon spectrum and thermal properties from given force constants (10 atoms): 27 s on 1 vCPU (Intel Xeon).", "phonopy, phonon density of states from given force constants (10 atoms): 10 s on 1 vCPU (Intel Xeon).", "phonopy, phonon dispersion from given force constants (10 atoms): 1 s on 1 vCPU (Intel Xeon).", "Together these used 18 vCPU-hours."]}}